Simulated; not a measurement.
{"subject": "Diffusion of H as an interstitial along the (114)[1-10] symmetric tilt boundary of MoSi2 (C11b)", "series": ["Interstitials diffusing along the (114)[1-10] symmetric tilt boundary of MoSi2 (C11b), in which the moving element changes", "Diffusion of H as an interstitial along grain boundaries of MoSi2 (C11b), in which the boundary changes"], "method": "Plane-wave PAW r²SCAN, at a cutoff of 510 eV, with no spin–orbit coupling, zero-point energy, tunnelling or entropy. The periodic cell has 144 sites and one defect, 9.1 Å from its images. Its size is fixed, as are the atoms at its second boundary, 12.0 Å away. The perfect crystal's cell has 81 sites, and meshes that are about as dense. The perfect crystal's lowest form was also relaxed in r²SCAN in a cell of 432 sites. That changes its lowest energy by -0.05 eV in r²SCAN, -0.05 eV in PBEsol and -0.05 eV in RPBE, and the segregation energies count from there. The perfect crystal's barriers are still the smaller cell's. A learned potential proposed the defect's forms and the hops between them, some of several atoms at once, within about 4.5 Å of the boundary. An optimiser of ours then relaxed on r²SCAN's forces the forms that might be lowest, and the forms and saddles of the lowest routes, aiming at 0.03 eV/Å, on 4 k-points and with a Gaussian smearing of 0.25 eV. Those runs had no spin. Hops in which atoms pass from site to site in a ring round the cell, or that take an antisite about half its width from the rest of the defect, were left out. Each relaxed hop was traced from end to end, in steps that move no atom by more than about 0.7 Å, so a short one may have no points but its ends and its top. No frequencies were calculated. Each energy is a single point on 29 k-points, with a search for lower electronic states, extrapolated from a smearing of 0.15 eV. There the program solves a few k-points and interpolates to the rest, and the search's trials take a coarser mesh. The other methods are such single points on r²SCAN's deciding structures, on 29 k-points, scaled to their own volume of MoSi2: PBEsol (480 eV, lengths × 0.9978) and RPBE (480 eV, lengths × 1.0101). Lengths, charges and moments are r²SCAN's. A route is a chain of hops that carries H on without end, at least partly along the named direction, and its migration barrier is its highest point over that defect's lowest form. Each migration barrier counts from the lowest state in its own cell, so where the boundary binds the mover it can have a higher one than the crystal and still carry more.", "known_errors": "In random cases without a gap, a second search, twice as hard and on another potential, changed the easiest direction's value by 0.03 eV on average (2% of the mean value), and by over 0.1 eV in 4 of 32, and the other direction's by 0.02 eV on average (1% of the mean value), and by over 0.1 eV in 3 of 32. In tests, mostly of metals' grain boundaries, a new search in a cell of about twice the area changed the easiest direction's value by 0.15 eV on average (8% of the mean value), and by over 0.1 eV in 7 of 12, and the other direction's by 0.13 eV on average (6% of the mean value), and by over 0.1 eV in 3 of 11. One ordered boundary or interface at 0 K isn't a real one, which is more disordered and has many routes. In MoSi2 and WSi2 a defect's energy can converge slowly with the cell's size. So a weak binding's sign may differ at a lower coverage. ", "lab_check": "Too few measurements could be compared to pass or fail our migration barriers in conducting compounds. The mean error of r²SCAN was 1.56 eV for 3 loosely measured activation energies of guests in films of TiN (205% of their size, with all of ours too high). Such measurements disagree widely, and a film may have open gaps between its grains.", "clean_boundary": {"method": "r²SCAN", "crystal": "C11b", "disorientation_deg": 81.73, "energy_J_m2": 1.927, "excess_volume_A": 0.18, "work_of_separation_J_m2": 3.55, "roomiest_hole_radius_A": 2.0, "roomiest_hole_radius_in_the_bulk_A": 1.73, "repeat_in_coincidence_cells": 1, "found_by": "A search of 1,201 trials on interatomic potentials, ranked by the learned PET-MAD, varied the grains' slide, the boundary's number of atoms and its repeat, at the crystal's composition. r²SCAN relaxed the lowest candidates, and this is the lowest of those that ended soundly, or the simplest that ties with it."}, "in_the_perfect_crystal": [{"defect": "H as an interstitial", "searched": {"PET-MAD": {"starts": 34, "forms": 4, "paths": 106}, "r²SCAN": {"forms": 1, "paths": 2, "further_tops_looked_at": 9}}, "forms": [{"form": "A", "H": {"neighbours_A": {"Si": [1.8, 1.8], "Mo": [1.84, 1.84]}, "next_atom_beyond_those_A": 2.38, "Voronoi_volume_A3": 7.6, "Bader_charge_e": -0.62}, "over_the_lowest_form_eV": {"r²SCAN": 0.0}}], "main_hops": [{"hop": 1, "between_forms": ["A", "A"], "atoms_that_move_A": [["H", 3.2]], "H_at_the_top": {"neighbours_A": {"Si": [1.63, 1.63], "Mo": [1.71]}, "next_atom_beyond_those_A": 2.46, "Voronoi_volume_A3": 8.3, "Bader_charge_e": -0.8}, "top_over_its_two_ends_eV": {"r²SCAN": [0.36, 0.36]}, "top_over_the_lowest_form_eV": {"r²SCAN": 0.36}}], "lowest_route_in_any_direction": {"hops_in_a_repeat": 1, "repeat_A": 3.2, "highest_hop": 1, "migration_barrier_eV": {"r²SCAN": 0.36, "PBEsol": 0.42, "RPBE": 0.36}}}], "at_the_boundary": [{"defect": "H as an interstitial", "searched": {"PET-MAD": {"starts": 175, "forms": 57, "paths": 623}, "r²SCAN": {"forms": 7, "paths": 10, "further_tops_looked_at": 38}}, "forms": [{"form": "A", "H": {"height_A": 0.98, "neighbours_A": {"Mo": [1.81, 1.9]}, "next_atom_beyond_those_A": 2.1, "Voronoi_volume_A3": 9.6, "Bader_charge_e": -0.33}, "over_the_lowest_form_eV": {"r²SCAN": 0.0}}, {"form": "B", "H": {"height_A": 0.31, "neighbours_A": {"Mo": [1.89, 1.9, 1.92]}, "next_atom_beyond_those_A": 2.34, "Voronoi_volume_A3": 9.3, "Bader_charge_e": -0.38}, "over_the_lowest_form_eV": {"r²SCAN": 0.07}}, {"form": "C", "H": {"height_A": 0.41, "neighbours_A": {"Si": [1.81, 1.87], "Mo": [1.85, 1.87]}, "next_atom_beyond_those_A": 2.72, "Voronoi_volume_A3": 9.7, "Bader_charge_e": -0.54}, "over_the_lowest_form_eV": {"r²SCAN": 0.4}}, {"form": "D", "H": {"height_A": 2.37, "neighbours_A": {"Si": [1.71, 1.92], "Mo": [1.79, 1.8]}, "next_atom_beyond_those_A": 2.45, "Voronoi_volume_A3": 8.1, "Bader_charge_e": -0.64}, "over_the_lowest_form_eV": {"r²SCAN": 0.61}}, {"form": "E", "H": {"height_A": 3.12, "neighbours_A": {"Si": [1.68, 1.88], "Mo": [1.75]}, "next_atom_beyond_those_A": 2.39, "Voronoi_volume_A3": 9.1, "Bader_charge_e": -0.61}, "over_the_lowest_form_eV": {"r²SCAN": 0.68}}, {"form": "F", "H": {"height_A": 2.59, "neighbours_A": {"Si": [1.78, 1.83], "Mo": [1.83, 1.86]}, "next_atom_beyond_those_A": 2.38, "Voronoi_volume_A3": 7.8, "Bader_charge_e": -0.61}, "over_the_lowest_form_eV": {"r²SCAN": 0.69}}], "main_hops": [{"hop": 1, "between_forms": ["B", "C"], "atoms_that_move_A": [["H", 1.87]], "H_at_the_top": {"height_A": 0.4, "neighbours_A": {"Mo": [1.79], "Si": [1.8, 1.91]}, "next_atom_beyond_those_A": 2.37, "Voronoi_volume_A3": 9.6, "Bader_charge_e": -0.47}, "top_over_its_two_ends_eV": {"r²SCAN": [0.48, 0.16]}, "top_over_the_lowest_form_eV": {"r²SCAN": 0.56}}, {"hop": 2, "between_forms": ["D", "A"], "atoms_that_move_A": [["H", 1.65]], "H_at_the_top": {"height_A": 2.12, "neighbours_A": {"Si": [1.64, 2.13], "Mo": [1.75, 1.77]}, "next_atom_beyond_those_A": 2.62, "Voronoi_volume_A3": 8.7, "Bader_charge_e": -0.66}, "top_over_its_two_ends_eV": {"r²SCAN": [0.01, 0.62]}, "top_over_the_lowest_form_eV": {"r²SCAN": 0.62}}, {"hop": 3, "between_forms": ["B", "C"], "atoms_that_move_A": [["H", 2.95]], "H_at_the_top": {"height_A": 0.25, "neighbours_A": {"Si": [1.68], "Mo": [1.82, 1.82]}, "next_atom_beyond_those_A": 2.33, "Voronoi_volume_A3": 9.8}, "top_over_its_two_ends_eV": {"r²SCAN": [0.68, 0.35]}, "top_over_the_lowest_form_eV": {"r²SCAN": 0.75}}, {"hop": 4, "between_forms": ["E", "F"], "atoms_that_move_A": [["H", 2.16]], "H_at_the_top": {"height_A": 2.53, "neighbours_A": {"Mo": [1.73], "Si": [1.78, 1.84, 1.93]}, "next_atom_beyond_those_A": 2.43, "Voronoi_volume_A3": 8.0, "Bader_charge_e": -0.62}, "top_over_its_two_ends_eV": {"r²SCAN": [0.23, 0.23]}, "top_over_the_lowest_form_eV": {"r²SCAN": 0.91}}, {"hop": 5, "between_forms": ["F", "A"], "atoms_that_move_A": [["H", 3.23]], "H_at_the_top": {"height_A": 1.53, "neighbours_A": {"Si": [1.66, 1.71], "Mo": [1.7]}, "next_atom_beyond_those_A": 2.25, "Voronoi_volume_A3": 8.4, "Bader_charge_e": -0.74}, "top_over_its_two_ends_eV": {"r²SCAN": [0.34, 1.03]}, "top_over_the_lowest_form_eV": {"r²SCAN": 1.03}}, {"hop": 6, "between_forms": ["D", "E"], "atoms_that_move_A": [["H", 1.88]], "H_at_the_top": {"height_A": 3.2, "neighbours_A": {"Si": [1.6, 1.63]}, "next_atom_beyond_those_A": 2.13, "Voronoi_volume_A3": 8.7, "Bader_charge_e": -0.7}, "top_over_its_two_ends_eV": {"r²SCAN": [0.6, 0.52]}, "top_over_the_lowest_form_eV": {"r²SCAN": 1.21}}], "lowest_route_along_[1-10]": {"hops_in_a_repeat": 2, "repeat_A": {"[1-10]": 4.53, "[22-1]": 0.0}, "highest_hop": 3, "migration_barrier_eV": {"r²SCAN": 0.75, "PBEsol": 0.85, "RPBE": 0.76}}, "lowest_route_along_[22-1]": {"hops_in_a_repeat": 4, "repeat_A": {"[1-10]": 2.26, "[22-1]": 5.98}, "highest_hop": 6, "migration_barrier_eV": {"r²SCAN": 1.21, "PBEsol": 1.23, "RPBE": 1.14}}}], "result": {"in the perfect crystal": {"migration_barrier_eV": {"r²SCAN": 0.36, "PBEsol": 0.42, "RPBE": 0.36}}, "along [1-10]": {"migration_barrier_eV": {"r²SCAN": 0.75, "PBEsol": 0.85, "RPBE": 0.76}}, "along [22-1]": {"migration_barrier_eV": {"r²SCAN": 1.21, "PBEsol": 1.23, "RPBE": 1.14}}, "segregation_energy_eV_negative_if_bound": {"r²SCAN": -0.83, "PBEsol": -0.85, "RPBE": -0.8}, "easiest_top_over_the_lowest_state_in_the_perfect_crystal_eV": {"r²SCAN": -0.08, "PBEsol": 0.0, "RPBE": -0.05}, "easiest_direction_less_the_perfect_crystal_eV": {"r²SCAN": 0.39, "PBEsol": 0.43, "RPBE": 0.4}, "agreement": "The methods agree on the sign. In r²SCAN, PBEsol and RPBE the migration barrier is higher along the boundary. They span 0.04 eV, or 9% of the largest.", "with_the_segregation_energy_counted": {"about": "That difference plus the segregation energy is the change in the activation energy of the flux that this defect carries, while it's dilute and in equilibrium with the perfect crystal. A strongly bound one soon fills its sites, and then gains less. Another defect may carry more.", "easiest_direction_less_the_perfect_crystal_eV": {"r²SCAN": -0.44, "PBEsol": -0.43, "RPBE": -0.41}, "agreement": "The methods agree on the sign. In r²SCAN, PBEsol and RPBE that flux has a lower activation energy along the boundary. They span 0.03 eV, or 7% of the largest."}, "log10_rates": {"about": "The common logarithm of (kT/h) exp(−E/kT), per second, with that migration barrier as E. The prefactor is assumed, and entropies and correlation are left out, so it may be off by a few powers of ten. It's for a defect that is already there.", "at_100_C": {"easiest direction": {"r²SCAN": 2.8, "PBEsol": 1.4, "RPBE": 2.6, "spread": 1.4}, "perfect crystal": {"r²SCAN": 8.0, "PBEsol": 7.2, "RPBE": 8.0, "spread": 0.8}}, "at_400_C": {"easiest direction": {"r²SCAN": 7.5, "PBEsol": 6.8, "RPBE": 7.5, "spread": 0.7}, "perfect crystal": {"r²SCAN": 10.5, "PBEsol": 10.0, "RPBE": 10.5, "spread": 0.5}}}}, "structures": {"of": "H as an interstitial, at the boundary, relaxed in r²SCAN", "cell_A": [[6.792, -5.9819, 0.0], [6.792, 5.9819, 0.0], [0.0, 0.0, 24.0344]], "boundary_at_z_A": 12.02, "symbols": "Si Mo Si Si Si Si Mo Si Si Mo Si Si Si Si Mo Si Si Mo Si Si Si Si Mo Si Mo Si Si Mo Si Si Mo Si Si Mo Si Si Mo Si Si Mo Si Si Mo Si Si Mo Si Si Mo Si Si Mo Si Si Mo Si Si Mo Si Si Mo Si Si Mo Mo Si Si Mo Si Si Mo Si Si Mo Si Si Mo Si Si Mo Si Si Mo Si Si Mo Si Si Mo Si Si Mo Si Si Mo Si Si Mo Si Si Mo Si Si Mo Mo Si Si Mo Si Si Mo Si Si Mo Si Si Mo Si Si Mo Si Si Mo Si Si Mo Si Si Mo Si Si Mo Si Si Mo Si Si Mo Si Si Mo Si Si Mo H", "lowest_form_A": [[0.8, 2.63, 0.24], [0.06, 5.03, 0.49], [2.66, 1.52, 0.98], [2.45, 4.25, 1.65], [2.05, 0.12, 22.04], [-0.24, 3.44, 22.35], [-0.24, 0.86, 22.92], [2.27, 4.42, 23.31], [5.33, 2.63, 0.24], [4.58, 5.03, 0.49], [7.18, 1.52, 0.98], [6.98, 4.25, 1.65], [6.58, 0.12, 22.04], [4.29, 3.44, 22.35], [4.29, 0.86, 22.92], [6.79, 4.42, 23.31], [9.86, 2.63, 0.24], [9.11, 5.03, 0.49], [11.71, 1.52, 0.98], [11.51, 4.25, 1.65], [11.11, 0.12, 22.04], [8.82, 3.44, 22.35], [8.82, 0.86, 22.92], [11.32, 4.42, 23.31], [0.25, 0.78, 2.06], [0.17, 3.34, 2.56], [0.22, 5.93, 3.01], [2.47, 2.5, 3.51], [2.48, 5.08, 4.05], [0.21, 1.65, 4.48], [0.22, 4.21, 4.99], [2.47, 0.78, 5.5], [2.48, 3.36, 5.97], [-2.05, 5.92, 6.47], [0.21, 2.5, 6.99], [0.21, 5.08, 7.46], [2.47, 1.64, 7.97], [2.48, 4.22, 8.46], [0.22, 0.78, 8.9], [0.19, 3.35, 9.42], [0.24, 5.9, 10.01], [2.5, 2.54, 10.35], [2.5, 5.11, 10.89], [0.03, 1.55, 11.29], [1.52, 3.35, 12.31], [2.23, 0.95, 12.51], [-0.36, 4.47, 13.05], [-0.18, 1.74, 13.67], [2.03, 5.21, 14.1], [2.1, 2.63, 14.59], [2.05, 0.05, 15.03], [-0.2, 3.48, 15.54], [-0.21, 0.91, 16.07], [2.06, 4.34, 16.52], [2.06, 1.77, 17.01], [-0.21, 5.2, 17.53], [-0.21, 2.62, 18.0], [4.32, 0.06, 18.49], [2.06, 3.47, 19.02], [2.06, 0.9, 19.49], [-0.21, 4.34, 19.98], [-0.21, 1.75, 20.49], [2.05, 5.2, 20.93], [2.07, 2.63, 21.43], [4.78, 0.78, 2.06], [4.7, 3.34, 2.56], [4.75, 5.93, 3.0], [7.0, 2.5, 3.51], [7.0, 5.08, 4.05], [4.73, 1.65, 4.49], [4.74, 4.21, 4.99], [7.0, 0.78, 5.5], [7.0, 3.35, 5.97], [2.48, 5.92, 6.47], [4.74, 2.51, 7.0], [4.74, 5.08, 7.46], [7.01, 1.64, 7.96], [7.0, 4.23, 8.47], [4.74, 0.78, 8.91], [4.73, 3.34, 9.4], [4.75, 5.84, 10.02], [7.03, 2.55, 10.34], [7.04, 5.11, 10.9], [4.54, 1.56, 11.29], [6.0, 3.35, 12.28], [6.74, 0.96, 12.51], [4.14, 4.47, 13.0], [4.35, 1.73, 13.67], [6.55, 5.21, 14.08], [6.62, 2.64, 14.58], [6.58, 0.06, 15.04], [4.33, 3.48, 15.54], [4.32, 0.9, 16.07], [6.59, 4.34, 16.51], [6.58, 1.78, 17.01], [4.32, 5.2, 17.53], [4.32, 2.63, 18.0], [8.85, 0.06, 18.49], [6.58, 3.47, 19.02], [6.58, 0.9, 19.49], [4.32, 4.34, 19.98], [4.32, 1.75, 20.49], [6.58, 5.2, 20.93], [6.59, 2.63, 21.43], [9.3, 0.78, 2.06], [9.23, 3.34, 2.56], [9.28, 5.93, 3.01], [11.53, 2.5, 3.51], [11.53, 5.08, 4.05], [9.26, 1.65, 4.49], [9.27, 4.21, 4.99], [11.53, 0.78, 5.5], [11.53, 3.35, 5.97], [7.01, 5.92, 6.47], [9.27, 2.51, 7.0], [9.27, 5.08, 7.47], [11.53, 1.64, 7.95], [11.53, 4.23, 8.46], [9.28, 0.78, 8.9], [9.26, 3.35, 9.41], [9.26, 5.86, 10.02], [11.51, 2.46, 10.31], [11.6, 5.11, 10.9], [9.05, 1.55, 11.3], [10.51, 3.36, 12.25], [11.28, 0.96, 12.49], [8.67, 4.46, 13.01], [8.87, 1.72, 13.68], [11.08, 5.2, 14.08], [11.15, 2.64, 14.57], [11.11, 0.05, 15.03], [8.86, 3.48, 15.53], [8.85, 0.91, 16.08], [11.12, 4.34, 16.51], [11.11, 1.78, 17.01], [8.85, 5.2, 17.53], [8.85, 2.63, 18.0], [13.38, 0.06, 18.49], [11.11, 3.47, 19.02], [11.11, 0.9, 19.49], [8.85, 4.34, 19.98], [8.85, 1.75, 20.49], [11.11, 5.2, 20.93], [11.12, 2.63, 21.43], [-0.62, 3.92, 11.04]], "top_of_the_easiest_route_A": [[0.8, 2.63, 0.24], [0.06, 5.03, 0.49], [2.66, 1.52, 0.98], [2.45, 4.25, 1.65], [2.05, 0.12, 22.04], [-0.24, 3.44, 22.35], [-0.24, 0.86, 22.92], [2.27, 4.42, 23.31], [5.33, 2.63, 0.24], [4.58, 5.03, 0.49], [7.18, 1.52, 0.98], [6.98, 4.25, 1.65], [6.58, 0.12, 22.04], [4.29, 3.44, 22.35], [4.29, 0.86, 22.92], [6.79, 4.42, 23.31], [9.86, 2.63, 0.24], [9.11, 5.03, 0.49], [11.71, 1.52, 0.98], [11.51, 4.25, 1.65], [11.11, 0.12, 22.04], [8.82, 3.44, 22.35], [8.82, 0.86, 22.92], [11.32, 4.42, 23.31], [0.25, 0.78, 2.06], [0.17, 3.35, 2.55], [0.22, 5.93, 3.0], [2.47, 2.51, 3.51], [2.47, 5.08, 4.04], [0.2, 1.65, 4.48], [0.21, 4.21, 4.98], [2.47, 0.79, 5.5], [2.47, 3.36, 5.96], [-2.05, 5.93, 6.46], [0.21, 2.52, 6.99], [0.21, 5.09, 7.46], [2.47, 1.65, 7.96], [2.47, 4.23, 8.44], [0.21, 0.79, 8.9], [0.19, 3.35, 9.39], [0.2, 5.88, 9.99], [2.5, 2.55, 10.33], [2.45, 5.14, 10.82], [0.01, 1.58, 11.28], [1.47, 3.36, 12.26], [2.2, 0.96, 12.52], [-0.39, 4.46, 12.99], [-0.16, 1.72, 13.67], [2.05, 5.19, 14.08], [2.09, 2.62, 14.58], [2.06, 0.04, 15.03], [-0.19, 3.47, 15.53], [-0.2, 0.9, 16.08], [2.06, 4.32, 16.53], [2.06, 1.77, 17.02], [-0.2, 5.19, 17.53], [-0.2, 2.62, 18.0], [4.32, 0.05, 18.5], [2.06, 3.46, 19.03], [2.06, 0.9, 19.5], [-0.2, 4.34, 19.98], [-0.21, 1.74, 20.5], [2.05, 5.2, 20.93], [2.07, 2.63, 21.43], [4.78, 0.78, 2.06], [4.7, 3.35, 2.55], [4.75, 5.93, 3.0], [7.0, 2.51, 3.5], [7.0, 5.08, 4.04], [4.73, 1.65, 4.48], [4.74, 4.21, 4.99], [7.0, 0.79, 5.49], [7.0, 3.36, 5.96], [2.48, 5.93, 6.45], [4.74, 2.52, 6.99], [4.74, 5.09, 7.46], [6.99, 1.65, 7.94], [7.0, 4.24, 8.46], [4.74, 0.79, 8.9], [4.72, 3.36, 9.41], [4.74, 5.87, 9.98], [7.04, 2.54, 10.3], [7.03, 5.13, 10.89], [4.52, 1.56, 11.28], [5.98, 3.35, 12.2], [6.73, 0.96, 12.51], [4.26, 4.32, 13.28], [4.35, 1.7, 13.68], [6.55, 5.2, 14.1], [6.62, 2.63, 14.57], [6.58, 0.04, 15.03], [4.33, 3.46, 15.59], [4.33, 0.89, 16.08], [6.6, 4.32, 16.53], [6.59, 1.76, 17.02], [4.32, 5.19, 17.55], [4.33, 2.6, 18.03], [8.85, 0.06, 18.49], [6.59, 3.46, 19.03], [6.58, 0.9, 19.5], [4.32, 4.34, 19.99], [4.32, 1.74, 20.5], [6.58, 5.2, 20.93], [6.6, 2.63, 21.43], [9.3, 0.78, 2.06], [9.23, 3.35, 2.55], [9.28, 5.93, 3.0], [11.53, 2.51, 3.51], [11.53, 5.08, 4.04], [9.26, 1.65, 4.48], [9.27, 4.21, 4.98], [11.53, 0.79, 5.5], [11.53, 3.36, 5.96], [7.0, 5.93, 6.46], [9.27, 2.52, 6.99], [9.27, 5.09, 7.46], [11.53, 1.64, 7.95], [11.53, 4.24, 8.46], [9.26, 0.8, 8.88], [9.26, 3.36, 9.39], [9.27, 5.87, 10.02], [11.56, 2.55, 10.32], [11.56, 5.12, 10.89], [9.06, 1.58, 11.27], [10.55, 3.35, 12.28], [11.29, 0.95, 12.51], [8.66, 4.46, 12.99], [8.86, 1.73, 13.67], [11.08, 5.19, 14.09], [11.16, 2.64, 14.58], [11.11, 0.07, 15.07], [8.85, 3.47, 15.53], [8.85, 0.9, 16.07], [11.12, 4.33, 16.51], [11.11, 1.77, 17.01], [8.85, 5.19, 17.53], [8.85, 2.62, 18.0], [13.38, 0.06, 18.5], [11.11, 3.46, 19.03], [11.11, 0.9, 19.5], [8.85, 4.34, 19.98], [8.85, 1.74, 20.49], [11.11, 5.2, 20.93], [11.12, 2.63, 21.43], [3.5, 5.43, 12.27]]}, "run_times": ["search for forms and paths on the learned potential PET-MAD (145 atoms): 7,847 s on 16 vCPUs (AMD EPYC).", "r²SCAN relaxations of forms, paths and saddles in the DFT code, 45 runs (82 to 145 atoms): 117 to 2,609 s each on 8 vCPUs (AMD EPYC, Intel Xeon).", "search for forms and paths on the learned potential PET-MAD, 20 runs (82 to 145 atoms): 29 to 1,368 s each on 8 vCPUs (AMD EPYC, Intel Xeon).", "r²SCAN single point, with a search for lower electronic states, in the DFT code, 14 runs (145 to 433 atoms): 28 to 74 s each on one H100.", "PBEsol stresses of the perfect crystal, for its lattice, in the DFT code (3 atoms): 20 s on 16 vCPUs (AMD EPYC).", "PBEsol single point, with a search for lower electronic states, in the DFT code, 5 runs (145 to 433 atoms): 21 to 38 s each on one H100.", "RPBE stresses of the perfect crystal, for its lattice, in the DFT code (3 atoms): 19 s on 16 vCPUs (AMD EPYC).", "RPBE single point, with a search for lower electronic states, in the DFT code, 5 runs (145 to 433 atoms): 20 to 40 s each on one H100.", "r²SCAN single point, with a search for lower electronic states, in the DFT code (144 atoms): 661 s on 16 vCPUs (AMD EPYC 9755).", "PBEsol single point, with a search for lower electronic states, in the DFT code (144 atoms): 288 s on 16 vCPUs (Intel Xeon 6975P-C).", "RPBE single point, with a search for lower electronic states, in the DFT code (144 atoms): 361 s on 16 vCPUs (AMD EPYC 9755).", "r²SCAN single point, with a search for lower electronic states, in the DFT code, 4 runs (81 to 82 atoms): 311 to 457 s each on 8 vCPUs (AMD EPYC, AMD EPYC 9755, Intel Xeon).", "PBEsol single point, with a search for lower electronic states, in the DFT code, 4 runs (81 to 82 atoms): 178 to 336 s each on 8 vCPUs (AMD EPYC, AMD EPYC 9755, Intel Xeon).", "RPBE single point, with a search for lower electronic states, in the DFT code, 4 runs (81 to 82 atoms): 181 to 204 s each on 8 vCPUs (AMD EPYC, Intel Xeon).", "r²SCAN relaxation (82 atoms): 78 s on 8 vCPUs (AMD EPYC).", "rev-vdW-DF2 stresses of the perfect crystal, for its lattice, in the DFT code (3 atoms): 36 s on 16 vCPUs (Intel Xeon).", "rev-vdW-DF2 single point, with a search for lower electronic states, in the DFT code, 2 runs (81 to 82 atoms): 142 to 155 s each on 8 vCPUs (AMD EPYC).", "r²SCAN relaxation (433 atoms): 17 s on one H100.", "rev-vdW-DF2 single point, with a search for lower electronic states, in the DFT code, 2 runs (432 to 433 atoms): 31 to 55 s each on one H100."]}